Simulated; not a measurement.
{"property": "cleavage with guests", "host": "CoSi2", "host_structure": "fluorite-type", "plane": "(1 1 1)", "guest": "Sc on Co sites", "coverage": "2.05 per nm², which is 1 in 4 of the plane's own cells", "series": ["The cleavage of fluorite-type CoSi2 on (1 1 1), with guests on Co sites, 1 in 4 cells", "The cleavage of fluorite-type CoSi2 on (1 1 1), with Sc on Co sites"], "definition": "The guests lie in an ordered sheet at the cut. The work of separation is the energy to part the crystal at a cut, per unit area, and so is the sum of the two new faces' energies. The rigid one moves the two sides apart with no atom relaxed, and the traction is its slope with the opening. The relaxed work's change for each guest is the guest's energy on the new face less that in the crystal, which is the segregation energy in Rice and Wang's theory of embrittlement. A negative one weakens the crystal. The number of guests is fixed, as in a fast fracture, and every cell is neutral. The relaxed work takes them from their lowest form in the crystal to their lowest on a face, and the rigid one parts the crystal as it has relaxed around them. The rigid values are those of one cut. The cut one layer further along, or one that leaves the guests on the other half, can be weaker. Other defects of the same atoms in the crystal, such as an interstitial guest beside a vacancy, weren't searched, and may be lower. The z axis is the plane's normal, so a slab's upper face is (1 1 1).", "method": "r²SCAN in VASP 6.6.1 (a patched build), on 48 sites that are 12.3 Å thick, in a cell of 7.51 × 7.51 Å at 60°, with about 12.5 Å of vacuum once they're apart. The learned potential PET-MAD ranked the plane's cuts, of which r²SCAN's lowest was taken, and searched the clean faces for a reconstruction in this cell. It then relaxed the guest from the faces' outermost Co sites, and from each sort of Co site in the crystal, in 23 relaxations. r²SCAN relaxed the lowest forms, and every value and structure here is DFT's. In the crystal the plane's lattice and the cell's lean were held, and its height relaxed on the coarser mesh, so the traction at no opening isn't quite zero. Moments were tried with the guest in the crystal and on a face. In the guest's relaxations, the host's own atoms were given moments only on a face whose clean form has some. Proposed forms in which a layer peels off were left out, since in a metastable crystal they begin another phase. So were clean faces on which the search's heat or hard shakes had put an atom on another element's site, or sunk one metal below another, which takes diffusion. The slab's middle, with 16 of its atoms, was held as in the crystal. The rest was relaxed on 12 k-points, and the energy is on 36 k-points, with Methfessel–Paxton smearing of 0.2 eV and, where its faces differ, a dipole correction. A relaxation had that only if the slab has a gap and its two vacuum levels differ by over 1 eV. The closed cell has the same points in the plane, and its cut was opened by lengthening its third vector, with fewer points along that as it opens, which can move the curve's tail by up to 3% of the work. All values are from plane waves to 600 eV and the PAW datasets Co_sv_GW, Si and Sc_sv_GW. Stresses were corrected for the basis's Pulay stress. Moments, parallel on each face, were tried on any d elements among the atoms that lose bonds. A magnetic state is given if it's over 4 meV lower, so where moments are just setting in, a traction can be too high by a few per cent of the peak. PBEsol, RPBE and r²SCAN+rVV10 repeated the key energies, and the traction at r²SCAN's peak, as single points on its structures, strained to their own lattices, but for r²SCAN+rVV10, which is on r²SCAN's. The other functionals had the starting moments of r²SCAN's magnetic states, and tried no others. Bader's charges are from critic2. Neighbours are listed out to 2.81 Å, or to 1.22 times the nearest one's distance if that is more, and gaps are those on the k-mesh. There is no spin–orbit coupling, zero-point motion or temperature.", "known_errors": "Values of this sort haven't been checked against measurements. In a few tests, a finer k-mesh, a thicker slab or single points in a second code, our DFT code, moved a guest's change in the relaxed work by about 0.01 eV, or under 1% of its cell's work. A harder search of 9 random cases moved none by over 0.01 eV. Those forms are included, but a face, or a guest on a site, may have a lower one too. The changes in the rigid work and the traction depend far more on the guest's form, and on how it lies to the cut: with N in AlN, two equally low forms give the first as 0.0 and −1.0 eV. ", "agreement_on_that_change": "The methods agree on the sign. They span 0.47 eV, or 24% of their mean size.", "change_in_the_rigid_work_eV_per_guest": {"r2SCAN": -1.3, "PBEsol": -1.19, "RPBE": -1.14, "r2SCAN+rVV10": -1.32}, "change_in_the_peak_traction_percent": {"r2SCAN": -9.1, "PBEsol": -7.6, "RPBE": -8.2, "r2SCAN+rVV10": -9.2}, "agreement_on_the_traction's_change": "The methods agree on the sign. They span 1.6 percentage points, or 19% of their mean size.", "relaxed_work_of_separation_J_per_m2": {"with_guests": {"r2SCAN": 2.63, "PBEsol": 2.82, "RPBE": 2.07, "r2SCAN+rVV10": 3.12}, "clean": {"r2SCAN": 3.36, "PBEsol": 3.42, "RPBE": 2.63, "r2SCAN+rVV10": 3.84}}, "peak_traction_GPa": {"with_guests": {"r2SCAN": 28.0, "PBEsol": 27.0, "RPBE": 23.1, "r2SCAN+rVV10": 28.9}, "clean": {"r2SCAN": 30.7, "PBEsol": 29.2, "RPBE": 25.2, "r2SCAN+rVV10": 31.8}}, "cut": {"bonds_broken_in_the_cell": "8 Co–Si of 2.30 Å, 12 Si–Si of 2.66 Å", "outermost_atoms": "4 Si on both faces", "gap_between_its_atomic_planes_ang": 1.53}, "perfect_crystal_r2SCAN": {"space_group": "Fm-3m (225)", "conventional_cell_to_which_the_indices_refer": {"a_ang": 5.313}, "atoms": [{"element": "Si", "neighbours_ang": "4 Co at 2.300, 6 Si at 2.656", "bader_charge_e": 0.61}, {"element": "Co", "neighbours_ang": "8 Si at 2.300", "bader_charge_e": -1.22}]}, "guest_in_the_crystal_r2SCAN": {"distance_from_the_cut's_middle_ang": 1.59, "neighbours_ang": "6 Si at 2.596, 2 Si at 2.673", "bader_charge_e": 1.34, "expansion_along_the_normal_ang": 0.13, "starts_on_the_coarser_mesh": [{"start": "one of the search's", "energy_eV": 0.97, "distance_from_the_cut's_middle_ang": 1.68, "neighbours_ang": "6 Si at 2.626, 2 Si at 2.671"}, {"start": "one of the search's", "ended": "as the one given"}], "structure": {"cell_ang": [[7.513, 0.0, 0.0], [3.757, 6.507, 0.0], [-3.757, -2.169, 12.401]], "atoms_ang": ["Si -0.003 0.003 1.127", "Co 1.829 1.178 1.526", "Si -1.873 -1.137 2.389", "Si 1.866 1.113 3.878", "Co 3.754 2.172 4.655", "Si -0.003 0.003 5.418", "Si 3.754 2.172 6.953", "Co 5.576 3.342 7.783", "Si 1.915 0.962 8.480", "Si 5.224 3.417 10.042", "Si 3.754 2.172 11.678", "Si 1.915 3.381 0.829", "Co 3.856 4.335 1.526", "Si -0.054 2.192 2.389", "Si 3.782 4.336 3.878", "Co 5.650 5.456 4.655", "Si 1.866 3.230 5.431", "Si 5.640 5.480 6.920", "Co 7.613 6.515 7.783", "Si 3.626 4.369 8.480", "Si 7.854 6.782 10.042", "Co 9.614 7.984 10.855", "Si 5.224 5.264 11.667", "Si 3.626 -0.026 0.829", "Co 5.576 1.001 1.526", "Si 1.919 -1.048 2.389", "Si 5.614 1.065 3.878", "Co 7.474 2.172 4.655", "Si 3.782 0.007 5.431", "Si 7.459 2.151 6.920", "Co 9.342 3.165 7.783", "Si 5.721 1.183 8.480", "Si 9.453 2.822 10.042", "Co 10.817 4.340 10.855", "Si 7.854 1.899 11.667", "Si 5.721 3.160 0.829", "Co 7.511 4.340 1.560", "Si 3.754 2.172 2.356", "Si 7.511 4.340 3.891", "Co 9.407 5.394 4.655", "Si 5.614 3.278 5.431", "Si 9.432 5.391 6.920", "Co 11.267 6.509 7.749", "Si 7.511 4.340 8.182", "Si 11.267 6.509 10.031", "Co 13.371 7.204 10.855", "Si 9.453 5.859 11.667", "Sc 7.511 4.340 10.855"]}}, "guest_on_a_face_r2SCAN": {"face": "upper", "height_over_the_host's_outermost_atom_ang": -0.4, "neighbours_ang": "3 Si at 2.810, 3 Si at 2.913, 1 Si at 3.063", "bader_charge_e": 1.52, "work_function_eV": {"upper_face": 4.46, "lower_face": 5.25}, "starts_on_the_coarser_mesh": [{"start": "one of the search's", "ended": "as the one given"}, {"start": "one of the search's", "energy_eV": 0.05, "face": "upper", "height_over_the_host's_outermost_atom_ang": 0.15, "neighbours_ang": "3 Si at 2.583, 3 Si at 2.784"}], "structure": {"cell_ang": [[7.513, 0.0, 0.0], [3.757, 6.507, 0.0], [0.0, 0.0, 23.2]], "atoms_ang": ["Si 0.001 -0.001 6.362", "Co 1.880 1.084 7.015", "Si -1.878 -1.086 7.787", "Si 1.876 1.083 9.313", "Co 3.756 2.169 10.084", "Si 0.000 0.000 10.851", "Si 3.756 2.169 12.385", "Co 5.635 3.253 13.151", "Si 1.877 1.084 13.925", "Si 5.580 3.221 15.399", "Si 3.756 2.169 16.791", "Si 1.875 3.255 6.372", "Co 3.758 4.336 7.015", "Si 0.001 2.169 7.787", "Si 3.757 4.340 9.313", "Co 5.635 5.422 10.084", "Si 1.878 3.253 10.851", "Si 5.635 5.422 12.385", "Co 7.513 6.506 13.151", "Si 3.756 4.339 13.925", "Si 7.513 6.570 15.399", "Co 9.373 7.601 16.230", "Si 5.006 5.785 17.503", "Si 3.758 -0.007 6.372", "Co 5.635 1.084 7.017", "Si 1.880 -1.086 7.787", "Si 5.637 1.083 9.313", "Co 7.513 2.169 10.084", "Si 3.756 0.000 10.851", "Si 7.513 2.169 12.385", "Co 9.391 3.253 13.151", "Si 5.636 1.083 13.925", "Si 9.443 3.223 15.401", "Co 11.270 4.316 16.229", "Si 7.512 1.454 17.497", "Si 5.641 3.255 6.372", "Co 7.515 4.337 7.025", "Si 3.757 2.168 7.786", "Si 7.513 4.337 9.322", "Co 9.391 5.422 10.084", "Si 5.635 3.253 10.851", "Si 9.391 5.422 12.385", "Co 11.270 6.506 13.151", "Si 7.513 4.338 14.045", "Si 11.270 6.506 15.413", "Co 13.167 7.601 16.229", "Si 10.009 5.780 17.497", "Sc 7.505 4.342 17.108"]}}, "clean_slab_r2SCAN": {"work_function_eV": 5.18, "largest_move_from_the_crystal's_sites_ang": 0.13}, "rigid_opening_with_guests_r2SCAN": {"columns": ["opening_ang", "energy_J_per_m2", "traction_GPa"], "rows": ["0 | 0.0 | -0.13", "0.25 | 0.356 | 24.1", "0.45 | 0.89 | 28.0", "0.65 | 1.426 | 25.3", "0.9 | 1.982 | 19.2", "1.4 | 2.609 | 7.0", "2.2 | 2.887 | 2.05", "apart | 3.056 | –"]}, "rigid_opening_clean_r2SCAN": {"columns": ["opening_ang", "energy_J_per_m2", "traction_GPa"], "rows": ["0 | 0.0 | 0.26", "0.25 | 0.413 | 27.4", "0.45 | 1.008 | 30.7", "0.65 | 1.592 | 27.8", "0.9 | 2.206 | 21.7", "1.4 | 2.965 | 8.74", "2.2 | 3.303 | 2.13", "apart | 3.483 | –"]}, "run_times": ["r²SCAN relaxation of the crystal, in VASP (3 atoms): 308 s on 16 vCPUs (AMD EPYC).", "a search of cuts and their faces on the learned potential PET-MAD (12 atoms): 137 s on 16 vCPUs (AMD EPYC).", "r²SCAN relaxation of a slab, in VASP (12 atoms): 351 s on 16 vCPUs (AMD EPYC).", "r²SCAN trial of moments, in VASP (12 atoms): 298 s on 16 vCPUs (AMD EPYC).", "r²SCAN relaxation of a slab, from a shake, in VASP (12 atoms): 1,042 s on 16 vCPUs (AMD EPYC).", "a search of faces in a wider cell on the learned potential PET-MAD (48 atoms): 254 s on 16 vCPUs (Intel Xeon).", "r²SCAN relaxation of a slab, in VASP, 3 runs (48 atoms): 538 to 10,358 s each on 32 vCPUs (AMD EPYC, Intel Xeon).", "r²SCAN trial of moments, in VASP, 4 runs (48 atoms): 1,050 to 3,469 s each on 32 vCPUs (AMD EPYC).", "r²SCAN relaxation of a slab, from a shake, in VASP (48 atoms): 2,928 s on 32 vCPUs (AMD EPYC).", "a search of a guest's sites on the learned potential PET-MAD (48 atoms): 226 s on 16 vCPUs (AMD EPYC).", "r²SCAN single point of the closed cell, in VASP, 3 runs (48 atoms): 535 to 3,351 s each on 32 vCPUs (AMD EPYC, Intel Xeon).", "r²SCAN single point of a slab, in VASP, 4 runs (48 atoms): 1,134 to 4,588 s each on 32 vCPUs (AMD EPYC).", "r²SCAN single point of a partly opened cut, in VASP, 12 runs (48 atoms): 600 to 1,902 s each on 32 vCPUs (AMD EPYC, Intel Xeon).", "PBEsol relaxation of the crystal, in VASP (3 atoms): 21 s on 16 vCPUs (AMD EPYC).", "PBEsol single point of the closed cell, in VASP, 2 runs (48 atoms): 426 to 709 s each on 32 vCPUs (AMD EPYC).", "PBEsol single point of a slab, in VASP, 4 runs (48 atoms): 687 to 1,918 s each on 32 vCPUs (AMD EPYC, Intel Xeon).", "PBEsol single point of a partly opened cut, in VASP, 2 runs (48 atoms): 433 to 885 s each on 32 vCPUs (AMD EPYC, Intel Xeon).", "RPBE relaxation of the crystal, in VASP (3 atoms): 29 s on 16 vCPUs (AMD EPYC).", "RPBE single point of the closed cell, in VASP, 2 runs (48 atoms): 520 to 679 s each on 32 vCPUs (AMD EPYC, Intel Xeon).", "RPBE single point of a slab, in VASP, 4 runs (48 atoms): 578 to 2,004 s each on 32 vCPUs (AMD EPYC).", "RPBE single point of a partly opened cut, in VASP, 2 runs (48 atoms): 501 to 995 s each on 32 vCPUs (AMD EPYC).", "r²SCAN+rVV10 single point of the closed cell, in VASP, 2 runs (48 atoms): 1,139 to 1,288 s each on 32 vCPUs (AMD EPYC).", "r²SCAN+rVV10 single point of a slab, in VASP, 4 runs (48 atoms): 1,374 to 2,905 s each on 32 vCPUs (AMD EPYC, Intel Xeon).", "r²SCAN+rVV10 single point of a partly opened cut, in VASP, 2 runs (48 atoms): 1,111 to 1,690 s each on 32 vCPUs (AMD EPYC, Intel Xeon).", "r²SCAN relaxation of the crystal with its guest, in VASP, 2 runs (48 atoms): 1,221 to 2,200 s each on 32 vCPUs (AMD EPYC)."]}